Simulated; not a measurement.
{"formula": "Mg2Pt2Al", "space_group": "Immm", "property": "Bader charges", "method": {"name": "r²SCAN, with Bader's analysis of the density", "program": "our DFT code", "known_error": "In our tests on over 100 crystals, our DFT code's and VASP's mean charges of an element differed by 0.01 e in the median, and by about 0.3 e at most, in perchlorates, where our DFT code's match a calculation with all the electrons."}, "notes": ["A Bader charge is not an oxidation state: in a salt it's usually smaller, and in an alloy it also counts how the atoms share the space.", "Our own script averages the atoms' charges, and gives any maximum of the density on a bond between two like atoms of a non-metal or metalloid to those atoms.", "Electrons between the atoms, as in an electride, count as an atom's unless the density has a maximum there.", "The values leave out spin–orbit coupling."], "structure": {"cell": {"a": 4.016, "b": 5.52, "c": 7.781}, "sites": [["Mg", "4i", 0, 0, 0.306], ["Pt", "4g", 0, 0.2592, 0], ["Al", "2b", 0, 0.5, 0.5]], "relaxed_in": "r²SCAN", "starting_structure": "a guess, made by putting other elements into a known structure and scaling its cell"}, "values": {"mean_charges_e": {"Mg": 1.61, "Pt": -2.54, "Al": 1.85}, "mean_basin_volumes_Å3": {"Mg": 6.0, "Pt": 33.1, "Al": 8.1}}, "ground_state": {"method": "r²SCAN", "program": "our DFT code", "energy_above_hull_meV_per_atom": 14, "magnetic_order": "none"}, "run_times": {"this_property": ["Our DFT code, r²SCAN single point with Bader charges (5 atoms, 1,152 k-points): 15 s on 4 vCPUs (Intel Xeon)."]}}